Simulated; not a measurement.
{"material": "amorphous Ge₃₂As₂₃Se₄₅", "family": "chalcogenide glasses", "design": {"Ge": 32, "As": 23, "Sb": 0, "Si": 0, "Ga": 0, "chalcogens": {"Se": 100}}, "nominal_atomic_percent": {"Ge": 32, "As": 23, "Se": 45.0}, "method": "One small cell of this glass, which a learned potential quenched from the melt. r²SCAN-D3 in the DFT code relaxed the atoms without spin, in a cell whose volume the potential had set, and HSE06 was run on the result. A gap lies between a cell's highest filled and lowest empty levels at Γ. The gap without tail states leaves about four orbitals per hundred atoms out of each band. The formation energy is from the elements' crystals, with no correction. The quench is many orders of magnitude faster than any real melt's, and the glass has no hydrogen or pores, so a deposited film may be denser or lighter. This composition may crystallise or unmix when it is really melted. In tests r²SCAN-D3 lowered the potential's resting cells by 20 to 75 meV/atom, so the potential's structures are approximate.", "check_against_measurements": "None of these values has been checked against measurements.", "atoms_in_the_cell": {"As": 18, "Ge": 25, "Se": 35}, "shows_crystalline_order": false, "formation_energy_ev_per_atom": -0.064, "r2scan_gap_ev": 0.574, "r2scan_gap_without_tail_states_ev": 1.292, "hse06_gap_ev": 0.837, "hse06_gap_without_tail_states_ev": 1.657, "relaxation": {"converged": true, "steps": 16, "energy_change_ev": -3.241, "largest_force_left_ev_per_angstrom": 0.024}, "structure_from_the_learned_potential": {"cubic_cell_side_angstrom": 13.002, "positions_angstrom": {"As": [[9.5, 5.955, 2.312], [7.898, 2.419, 1.877], [9.927, 3.561, 2.841], [12.447, 10.294, 2.294], [12.245, 6.112, 11.599], [3.891, 5.999, 4.064], [11.654, 3.578, 1.044], [1.31, 4.689, 8.037], [0.9, 11.799, 5.934], [6.975, 8.017, 10.464], [10.009, 9.837, 2.295], [1.697, 2.618, 3.05], [12.079, 12.537, 7.489], [10.315, 5.257, 12.868], [10.129, 5.085, 7.595], [6.761, 4.888, 8.605], [8.437, 1.763, 12.537], [5.298, 8.015, 3.047]], "Ge": [[2.863, 1.733, 11.094], [8.185, 12.417, 0.29], [8.457, 9.792, 5.515], [9.598, 9.339, 12.912], [4.819, 2.252, 4.228], [5.785, 4.51, 3.751], [5.653, 9.544, 0.001], [3.402, 5.168, 6.618], [1.316, 3.706, 11.795], [0.589, 12.174, 11.392], [2.137, 5.028, 2.616], [12.997, 9.761, 8.51], [4.626, 3.353, 0.464], [0.425, 6.784, 3.118], [12.831, 9.817, 4.733], [11.517, 8.482, 11.568], [0.352, 0.534, 9.366], [6.398, 6.675, 6.939], [10.465, 2.73, 8.251], [11.165, 6.594, 4.098], [6.677, 11.141, 3.532], [11.612, 6.357, 9.17], [10.926, 1.793, 12.5], [6.201, 0.288, 4.809], [8.044, 0.245, 7.25]], "Se": [[8.899, 11.091, 11.489], [2.457, 5.002, 10.069], [3.811, 1.656, 2.022], [9.355, 11.283, 7.35], [2.137, 10.536, 7.515], [7.543, 7.95, 0.06], [4.152, 7.38, 7.216], [12.029, 12.779, 0.097], [2.643, 2.391, 5.249], [8.287, 1.428, 5.215], [9.39, 12.183, 2.377], [2.474, 1.331, 8.737], [4.772, 9.859, 4.45], [11.693, 1.686, 6.468], [0.581, 7.071, 8.055], [5.059, 3.57, 7.497], [5.18, 9.604, 10.698], [7.555, 8.631, 7.504], [10.373, 8.43, 9.421], [5.753, 12.659, 7.081], [8.507, 1.651, 9.094], [11.484, 4.794, 5.625], [10.86, 8.564, 5.579], [6.591, 4.527, 1.339], [5.913, 11.787, 0.972], [0.142, 8.248, 1.254], [1.534, 8.147, 4.728], [7.458, 5.728, 4.96], [3.866, 8.575, 1.209], [2.757, 12.593, 12.195], [0.631, 9.729, 11.014], [5.7, 5.984, 10.502], [11.968, 2.448, 10.199], [2.978, 5.125, 0.323], [5.162, 2.36, 11.407]]}}, "structure_relaxed_by_dft": {"cubic_cell_side_angstrom": 13.002, "positions_angstrom": {"As": [[9.611, 5.737, 2.293], [8.305, 2.043, 1.872], [10.223, 3.309, 2.738], [12.04, 10.329, 2.438], [12.423, 6.235, 11.813], [3.652, 6.225, 4.293], [11.885, 3.386, 0.9], [1.399, 4.761, 8.36], [0.66, 11.703, 5.963], [7.154, 8.061, 10.33], [9.805, 9.43, 2.405], [0.897, 3.015, 3.633], [11.962, 12.463, 7.584], [10.494, 5.169, 12.971], [10.232, 4.966, 7.63], [6.913, 4.728, 8.484], [8.503, 1.873, 12.341], [5.237, 8.223, 2.782]], "Ge": [[2.858, 1.808, 11.368], [8.304, 12.544, 0.077], [8.237, 9.398, 5.169], [9.564, 9.403, 0.056], [4.558, 2.344, 4.33], [5.49, 4.671, 3.933], [5.624, 9.682, 12.682], [3.314, 5.189, 6.734], [1.262, 3.804, 11.921], [0.725, 12.112, 11.339], [1.956, 5.046, 2.952], [0.036, 9.599, 8.56], [4.582, 3.451, 0.774], [0.441, 6.993, 3.105], [12.523, 9.73, 4.828], [11.469, 8.482, 11.71], [0.541, 0.429, 9.241], [6.423, 6.668, 7.068], [10.51, 2.564, 8.215], [11.253, 6.375, 4.074], [6.596, 11.192, 3.393], [11.567, 6.239, 9.398], [11.024, 1.667, 12.35], [6.06, 0.404, 4.663], [8.192, 0.111, 6.772]], "Se": [[9.072, 11.092, 11.414], [2.622, 5.127, 10.325], [3.979, 1.63, 2.102], [9.599, 11.299, 6.144], [2.032, 10.701, 7.65], [7.462, 8.086, 0.035], [4.216, 7.321, 7.501], [12.13, 12.651, 0.009], [2.403, 2.572, 5.433], [8.101, 1.726, 5.038], [9.413, 12.814, 2.174], [2.59, 1.54, 8.94], [4.533, 10.146, 4.035], [11.645, 1.551, 6.404], [0.4, 7.03, 8.073], [5.026, 3.585, 7.552], [5.221, 9.533, 10.365], [7.625, 8.623, 7.501], [10.278, 8.263, 9.624], [5.959, 12.432, 6.904], [8.67, 1.213, 8.879], [11.829, 4.675, 5.754], [10.686, 8.226, 5.585], [6.3, 4.796, 1.638], [6.055, 11.867, 0.746], [0.302, 8.55, 1.3], [1.417, 8.308, 4.834], [7.29, 5.896, 4.935], [3.894, 8.636, 0.854], [2.903, 12.492, 12.144], [0.706, 9.676, 11.038], [6.354, 5.781, 10.605], [12.099, 2.357, 10.145], [2.753, 5.069, 0.57], [5.137, 2.59, 11.655]]}}, "run_times": ["a learned potential's quench at 0.5 K/ps in LAMMPS, 4 melts to a run, 4 runs (400 atoms): 7,285 to 7,325 s each on 4 vCPUs (AMD EPYC).", "a learned potential's quench of 6 small cells in LAMMPS (78 atoms): 209 s on 4 vCPUs (AMD EPYC).", "r²SCAN-D3 relaxation, 6 runs (78 to 79 atoms): 127 to 245 s each on 16 vCPUs (Intel Xeon).", "r²SCAN-D3 single point, 6 runs (78 to 79 atoms): 18 to 40 s each on 16 vCPUs (Intel Xeon).", "HSE06 single point, 6 runs (78 to 79 atoms): 252 to 390 s each on 16 vCPUs (Intel Xeon)."]}